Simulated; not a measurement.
{"material": "Pnnm FeAs₂(101) on Pm-3m CsAu(100)", "family": "junctions of semiconductors and insulators", "design": {"substrate": "CsAu", "film": "FeAs2", "fit": 1}, "method": "One abrupt interface between two stoichiometric slabs in vacuum, at 0 K, with the film strained to the substrate. Indices are on the axes of each space group's standard setting. Each crystal was relaxed beforehand in r²SCAN+rVV10 in VASP. The learned potential PET-MAD ranked its faces and endings, and with D3 chose the arrangement, and but for magnetic metals and some other magnets set the film's thinning and inner displacements and each slab's far face, which DFT holds as they are. r²SCAN+rVV10 in our DFT code (PAW, 480 eV, dipole correction) relaxed up to 6 Å on each side of the interface, and the same atoms of each slab alone, for up to three pairs of endings. The values are those of the pair with the highest work of separation less the cost of its two cuts, which is the potential's less what the bare slabs gain in DFT. Band edges are those of the unstrained bulk crystals in HSE06, plus any spin–orbit shift from r²SCAN in VASP, lined up by the atoms' potentials in each slab's middle, and followed to the interface along any field there.", "check_against_measurements": {"summary": "The valence offsets were compared with published measurements on 103 pairs, whatever face was measured, and the conduction offsets on 40, many of them derived from measured gaps. They were 0.91 and 0.93 eV off (root mean square). Half of the valence offsets were within 0.38 eV, but 19 missed by over 1 eV, and the worst by 3.9 eV. Sorted afterwards, those with a face that is said to be made neutral by a partly filled plane, or with a warning of a field, did no better than predicting no change, and those with a gap of over 6 eV were about 1.2 eV off. The work and the dipole are unchecked. About a fifth of the library was added after this comparison: most of its magnets, ordered alloys and semimetals, every crystal of over 24 atoms, and those with Pr, Nd or a noble gas.", "properties": {"valence offset": {"bar": "missed, with a mean error in a change of 0.92 eV, against a bar of 0.35 and 1.76 for predicting no change", "least_change_taken_as_resolved": "0.95 eV"}, "conduction offset": {"bar": "missed, with a mean error in a change of 0.70 eV, against a bar of 0.35 and 1.42 for predicting no change", "least_change_taken_as_resolved": "0.95 eV"}}}, "warnings": ["FeAs₂ is taken to have no magnetic order, and so has no spin here, whether or not r²SCAN would give it a moment.", "Nothing tests how far the two crystals would react in time, or whether this interface could be grown. Other faces, endings or oxygen contents can give very different values."], "caution": "Some of these results are doubtful; see the notes after them.", "substrate": {"formula": "CsAu", "space_group": "Pm-3m", "lattice_lengths_A": [4.21, 4.21, 4.21], "face": "(100)", "cells_in_the_ending": 2, "outer_planes_before_relaxing": "Au, Cs₂ at 2.1 Å", "on_the_relaxed_bare_face": "each element's outermost atom lies at a depth of 0.0 Å for Au and 1.7 Å for Cs", "hse06_gap_eV": 1.07, "r2scan_rvv10_gap_without_spin_orbit_coupling_eV": 1.21, "spin_orbit_coupling_included": true, "bare_ionisation_energy_eV": 5.06, "bare_electron_affinity_eV": 3.99}, "film": {"formula": "FeAs2", "space_group": "Pnnm", "lattice_lengths_A": [5.241, 5.952, 2.864], "face": "(101)", "cells_in_the_ending": 1, "outer_planes_before_relaxing": "As₂, Fe₂ at 0.4 Å, As₂ at 0.9 Å, As₂ at 2.5 Å", "on_the_relaxed_bare_face": "each element's outermost atom lies at a depth of 0.0 Å for As and 0.5 Å for Fe", "note": "The lattice lengths are the unstrained crystal's, and the bare levels the strained film's.", "hse06_gap_eV": 1.32, "r2scan_rvv10_gap_without_spin_orbit_coupling_eV": 0.52, "spin_orbit_coupling_included": true, "bare_ionisation_energy_eV": 5.37, "bare_electron_affinity_eV": 4.05}, "fit": "1 cell of FeAs₂(101) on 2 of CsAu(100), with [10-1] along [011], in 35.4 Å² and 78 atoms; the film is strained by +0.0% and −0.3% in the plane and +0.1% along its normal", "values": {"valence_offset_eV": 0.69, "conduction_offset_eV": 0.94, "work_of_separation_J_per_m2": 1.14, "shortest_distance_across_A": 2.53, "interface_dipole_eV": 1.0, "alignment": "staggered (type II), with the lower conduction edge in CsAu and the higher valence edge in FeAs₂"}, "standard_errors": {"valence_offset_eV": 0.2, "conduction_offset_eV": 0.2, "interface_dipole_eV": 0.2}, "definitions": {"valence_offset_eV": "The film's valence edge less the substrate's.", "conduction_offset_eV": "The film's conduction edge less the substrate's.", "work_of_separation_J_per_m2": "The energy to part the interface into two relaxed slabs, with the film still strained.", "shortest_distance_across_A": "The shortest distance between an atom of the substrate and one of the film.", "interface_dipole_eV": "How far joining raises the film's levels against the substrate's, from where a common vacuum level puts them.", "standard_errors": "Rough allowances for tied endings, a field in a slab, charge in r²SCAN's bands or a semimetal's gap on the k-mesh. They aren't statistical, and leave out the method's own error."}, "search": ["the learned potential PET-MAD, with D3's dispersion, relaxed 32 placings of 2 pairs of endings, and has a work of separation of 0.97 J/m² for this one", "CsAu(100) is made neutral by a partly filled outer plane, and ends, before relaxing and in 2 cells of its face, in Au, Cs₂ at 2.1 Å", "FeAs₂ ends, before relaxing and in one cell of its face, in As₂, Fe₂ at 0.4 Å, As₂ at 0.9 Å, As₂ at 2.5 Å"], "other_endings": ["in the same DFT with CsAu ending in Cs, Au₂ at 2.1 Å, which ranks 0.76 J/m² behind: valence offset −0.89 eV, conduction offset −0.64 eV, dipole +2.59 eV and work of separation 0.36 J/m², with a bare ionisation energy of 1.89 eV for CsAu and Fe–Cs nearest across (its joined cell's furthest atom, of Cs, moved 0.33 Å; less sure, for next to no gap in the joined cell and states deep in a bare slab's gap)"], "bonding": "shortest distance across 2.53 Å (Fe–Au, the film's atom first); contacts within 1.17 times their covalent radii and 0.7 Å of both atoms' shortest: Fe–Au 2.8 per nm² at 2.53 Å, As–Au 2.8 per nm² at 2.72 Å, As–Cs 8.5 per nm² at 3.64–3.87 Å, Fe–Cs 5.6 per nm² at 4.02–4.27 Å", "structure": {"cell_A": [[4.21, 4.21, 0.0], [-4.21, 4.21, 0.0], [0.0, 0.0, 60.48]], "symbols": "Au Cs Cs Au Au Cs Cs Au Au Cs Cs Au Au Cs Cs Au Au Cs Cs Au Au Cs Cs Au As As Fe Fe As As As As Fe Fe As As As As Fe Fe As As As As Fe Fe As As As As Fe Fe As As As As Fe Fe As As As As Fe Fe As As As As Fe Fe As As As As Fe Fe As As", "substrate_atoms": 24, "positions_from_the_learned_potential_A": [[2.09, 2.1, 6.98], [-0.0, 8.42, 8.69], [0.01, 4.21, 8.68], [2.1, 2.1, 10.86], [2.1, 6.32, 10.76], [0.0, 0.0, 12.88], [0.0, 4.21, 12.88], [-2.1, 6.31, 14.99], [2.1, 6.31, 14.99], [0.0, 0.0, 17.09], [0.0, 4.21, 17.09], [-2.1, 6.31, 19.2], [2.1, 6.31, 19.2], [0.0, 0.0, 21.3], [0.0, 4.21, 21.3], [-2.1, 6.31, 23.41], [2.1, 6.31, 23.41], [0.0, 0.0, 25.51], [0.0, 4.21, 25.51], [1.95, 2.16, 27.58], [-1.9, 2.03, 27.83], [0.07, 8.18, 29.53], [-0.13, 4.47, 29.66], [-1.8, 1.99, 30.68], [-0.83, 3.98, 53.5], [0.4, 6.96, 53.5], [-1.65, 6.05, 53.07], [-1.74, 1.92, 53.07], [1.6, 3.99, 52.92], [0.42, 0.97, 52.93], [-1.77, 2.97, 51.06], [-0.61, 6.02, 51.06], [-2.73, 5.07, 50.62], [1.49, 5.05, 50.62], [0.57, 2.97, 50.22], [3.61, 4.15, 50.22], [1.47, 6.2, 48.58], [-1.58, 5.05, 48.58], [-3.69, 4.1, 48.13], [0.52, 4.1, 48.13], [-0.43, 1.99, 47.68], [2.62, 3.15, 47.68], [0.5, 5.23, 46.07], [-2.55, 4.08, 46.07], [-0.45, 7.34, 45.62], [-0.45, 3.13, 45.62], [2.81, 5.23, 45.17], [1.65, 2.18, 45.17], [-0.47, 4.26, 43.55], [0.69, 7.33, 43.55], [-1.42, 6.37, 43.1], [-1.42, 2.16, 43.1], [1.85, 4.27, 42.65], [0.68, 1.21, 42.65], [-1.44, 3.3, 41.03], [-0.28, 6.36, 41.04], [-2.38, 5.4, 40.59], [1.82, 5.4, 40.59], [0.88, 3.3, 40.14], [3.93, 4.46, 40.13], [1.8, 6.54, 38.52], [-1.24, 5.39, 38.52], [-3.35, 4.43, 38.07], [0.86, 4.43, 38.07], [-0.09, 2.33, 37.62], [2.96, 3.49, 37.62], [0.82, 5.56, 35.99], [-2.23, 4.39, 36.0], [-0.1, 7.67, 35.57], [-0.12, 3.47, 35.57], [-1.05, 1.36, 35.15], [1.98, 2.51, 35.15], [-0.24, 4.53, 33.33], [-3.25, 3.36, 33.34], [-1.17, 6.68, 33.13], [-1.09, 2.4, 33.1], [2.18, 4.52, 32.74], [1.01, 1.54, 32.67]], "relaxed_positions_A": [[2.09, 2.1, 6.98], [-0.0, 8.42, 8.69], [0.01, 4.21, 8.68], [2.1, 2.1, 10.86], [2.1, 6.32, 10.76], [0.0, 0.0, 12.88], [0.0, 4.21, 12.88], [-2.1, 6.31, 14.99], [2.1, 6.31, 14.99], [0.0, 0.0, 17.09], [0.0, 4.21, 17.09], [-2.1, 6.31, 19.2], [2.1, 6.31, 19.2], [0.0, 0.0, 21.3], [0.0, 4.21, 21.3], [-2.1, 6.31, 23.41], [2.1, 6.31, 23.41], [0.0, 0.0, 25.51], [0.0, 4.21, 25.51], [1.95, 2.12, 27.55], [-1.86, 2.05, 27.83], [0.06, 8.15, 29.58], [-0.04, 4.44, 29.67], [-1.77, 2.03, 30.68], [-0.83, 3.99, 53.47], [0.4, 6.97, 53.48], [-1.65, 6.05, 53.05], [-1.74, 1.93, 53.05], [1.6, 4.0, 52.89], [0.42, 0.98, 52.9], [-1.77, 2.97, 51.03], [-0.61, 6.03, 51.03], [-2.73, 5.08, 50.6], [1.5, 5.06, 50.6], [0.57, 2.98, 50.19], [3.61, 4.16, 50.19], [1.47, 6.21, 48.56], [-1.58, 5.06, 48.56], [-3.69, 4.1, 48.11], [0.52, 4.1, 48.11], [-0.43, 2.0, 47.66], [2.62, 3.16, 47.66], [0.5, 5.24, 46.04], [-2.55, 4.09, 46.04], [-0.45, 7.35, 45.59], [-0.45, 3.14, 45.59], [2.82, 5.24, 45.14], [1.65, 2.19, 45.14], [-0.47, 4.27, 43.52], [0.69, 7.33, 43.53], [-1.41, 6.38, 43.08], [-1.42, 2.17, 43.08], [1.85, 4.28, 42.63], [0.69, 1.22, 42.62], [-1.44, 3.3, 41.01], [-0.28, 6.37, 41.01], [-2.38, 5.41, 40.56], [1.82, 5.41, 40.56], [0.88, 3.31, 40.11], [3.93, 4.46, 40.11], [1.81, 6.55, 38.49], [-1.24, 5.4, 38.5], [-3.35, 4.44, 38.04], [0.86, 4.44, 38.04], [-0.09, 2.34, 37.59], [2.96, 3.5, 37.59], [0.82, 5.57, 35.97], [-2.23, 4.4, 35.97], [-0.1, 7.68, 35.53], [-0.12, 3.49, 35.52], [-1.04, 1.36, 35.14], [1.97, 2.52, 35.13], [-0.28, 4.54, 33.32], [-3.26, 3.35, 33.3], [-1.2, 6.7, 33.11], [-1.1, 2.4, 33.09], [2.17, 4.53, 32.77], [1.03, 1.55, 32.58]], "largest_force_eV_per_A": 0.062}, "notes_on_the_results": {"warnings": ["CsAu's bare levels, and so the dipole, are those of its partly filled plane, and may be far from a real surface's. So may the line-up, where the crystals hardly bond.", "Alone, the slab of FeAs₂ has states deep in its gap, as a face that isn't fully reconstructed does. Its bare levels, the dipole and the work may therefore be far from a real surface's, and so may the line-up where the crystals hardly bond.", "In r²SCAN's narrower gaps the two crystals' bands overlap, so charge that passes between them may make the offsets too small."]}, "run_times": ["structure search with the learned potential PET-MAD and D3 (78 atoms): 159 s on 16 vCPUs (AMD EPYC).", "r²SCAN+rVV10 potentials and edges of a bulk crystal in our DFT code, 2 runs (2 to 6 atoms): 4 to 11 s each on 16 vCPUs (AMD EPYC).", "HSE06 band edges of a bulk crystal in our DFT code, 2 runs (2 to 6 atoms): 5 to 8 s each on 16 vCPUs (AMD EPYC).", "r²SCAN+rVV10 relaxation of a slab in our DFT code, 5 runs (24 to 78 atoms): 30 to 483 s each on 16 vCPUs (AMD EPYC).", "r²SCAN+rVV10 single point of a slab in our DFT code, 5 runs (24 to 78 atoms): 19 to 209 s each on 16 vCPUs (AMD EPYC, Intel Xeon)."]}